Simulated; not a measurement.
{"property": "local vibrational modes of a defect", "host": "rock-salt MgO", "formula": "MgO", "defect": "an interstitial H", "symbol": "H_i", "charge": "-1", "space_group_of_the_host": "Fm-3m", "series": ["Local modes of an interstitial atom in rock-salt MgO", "Local modes of H_i in rock-salt MgO, by charge", "Local modes of H_i(-1) across hosts"], "method": "Every value is calculated by DFT, and not measured, in the plane-wave PAW program VASP 6.6.1, and is in the meta-GGA r²SCAN unless it's under another method's name. The cell has 78 sites, on the lattice of r²SCAN in our DFT code, with one mean-value k-point, a cutoff of 500 eV and the PAW files H_GW, Mg and O_GW_new. Its charge has a uniform background, and its forces no correction for that. Each run began with a rough one in PBEsol, from neutral atoms, whose mismatch in charge can set off a BRMIX warning there. The form and spin that it starts from were the lowest at this charge in HSE06, in a search of many sites, shapes and spins in our DFT code, on an earlier build, in which this charge is stable for some Fermi levels. That leaves out states whose carrier spreads into the host's bands. Such a search misses a lower form in about 4% of cases. r²SCAN relaxed that start, and moved the light atom (H#1) by ±0.02 Å along three axes. The other force constants began as the perfect supercell's in r²SCAN, with guessed springs for new bonds. Those that a local mode needs were then calculated, by further moves along it, until at least 95% of it lay along calculated moves. That analysis is by our own code. To compare methods, the screened hybrid HSE06 and the GGAs PBEsol and RPBE were each set to relax the defect in that cell, and to move it there along the highest of those modes, up to three (only the highest of a degenerate set), allowing for a small change in their shape. All keep that one lattice. Each method's own would change its values. There is no dispersion term, spin–orbit coupling, temperature or zero-point expansion of the lattice.", "lab_check": "For modes of H, r²SCAN passed a check against 43 measured lines, mostly stretches, in Si, Ge, III–V and II–VI compounds and oxides. Taking the anharmonic fundamental where one is given, it was 3.3% off on average and 12% at worst, and its changes between defects in one host were 15% off, with the right sign in all 61 that were over 3%. Ten of those stretches have only a harmonic value, which was 5% too high on average. With the same anharmonic shifts, HSE06 was about 4% off (mostly too high), PBEsol 6% (mostly too low) and RPBE 3%. Over both H and heavier atoms, 45 isotope shifts were 4.6% off. Most of the measured lines were read in abstracts, reviews and tables, and no mode in a gap of the host's bands was among them.", "known_error": "In 95 defects in oxides, nitrides and other crystals with wide gaps, a cell of about twice this size changed local modes by 0.5% on average and 2.6% at most, but for one that relaxed otherwise. A 2×2×2 k-mesh changed those of about 120 defects by 0.2% on average and 3% at most. Harder PAW files at 950 eV changed 115 defects' modes by 0.5% on average and 7% at most. Moving every atom changed three defects' by at most 0.2%. A mode near a band's edge can count as local in one cell and not in another, and one can be missed if it's weakly localised, above all in a gap, or if it lies mostly on a displaced neighbour. Under 1,000 cm⁻¹ HSE06's values, which come from its forces, are now and then rough. ", "definitions": "A local mode here lies outside the perfect crystal's phonon bands (over 1% above their top, or in a gap and 2.5% clear of them), and has at least 30% of its kinetic energy on the light atoms and their neighbours. The defect's other atoms may have modes of their own, which are given apart, and only where they were calculated and lie over 2% above the bands. The point group is that of the atoms within about 3 Å of the defect, to 0.05 Å. Modes that it makes degenerate are given as one, at their mean, since the cell's shape and its k-points can split them, and can lower the point group too. Wavenumbers are harmonic unless they're called anharmonic, and are for each element's commonest isotope. Whether a mode shows in infrared absorption or Raman scattering isn't calculated. A light atom's force constants and own wavenumbers are with every other atom held, along its three principal axes, and aren't lines of a spectrum. Its quartiles are those of the wavenumbers among which its kinetic energy along that axis is shared once all atoms move. Inside the host's bands these are rough, since they rest mostly on the perfect crystal's force constants, and are no sharp lines. A small v is a vacancy.", "structure_in_r²SCAN": {"shape": "One H lies between the sites, with 4 Mg at 1.76 Å and 4 O at 2.09 Å.", "point_group": "Td", "atoms_Å": {"H#1": "0.000 0.000 0.000", "Mg#2": "1.020 1.018 -1.018", "Mg#3": "-1.020 -1.018 -1.018", "Mg#4": "1.017 -1.020 1.019", "Mg#5": "-1.018 1.020 1.018", "O#6": "1.206 -1.205 -1.205", "O#7": "-1.205 -1.205 1.205", "O#8": "1.204 1.206 1.205", "O#9": "-1.206 1.205 -1.204"}, "largest_force_left_eV/Å": 0.005}, "electrons_in_r²SCAN": {"net_spin_μB": 0, "least_gap_within_one_spin_at_the_k_point_eV": 3.78, "energies_of_other_net_spins_above_it_unrelaxed_eV": {"2 μB": 4.37}}, "top_of_the_host's_phonon_bands_in_r²SCAN": "703 cm⁻¹, from the force constants of a perfect cell of 160 sites. Those lack the long-range field of the longest longitudinal optical waves, which may lie higher, or in a gap. Without that field a gap among the optical bands can also close, and a mode in it then isn't listed.", "local_modes": [{"r²SCAN_wavenumber_cm⁻¹": 1737, "degeneracy": 3, "split_in_this_cell_into_cm⁻¹": [1738, 1737, 1736], "lies": "147% above the host's phonon bands", "shares_of_its_kinetic_energy": {"H#1": 0.97}, "isotopes_in_r²SCAN": [{"change": "D in place of H at H#1", "wavenumber_cm⁻¹": 1249, "shift_cm⁻¹": -487.8, "ratio_of_H's_to_D's": 1.391}], "by_method_cm⁻¹": {"r²SCAN": 1738, "HSE06": 1717, "PBEsol": 1680, "RPBE": 1714}, "methods'_range_as_%_of_their_mean": 3.4}], "light_atoms_in_r²SCAN": [{"atom": "H#1", "neighbours_Å": {"Mg#3": 1.764, "Mg#2": 1.764, "Mg#4": 1.764, "Mg#5": 1.765, "O#8": 2.087, "O#9": 2.087, "O#7": 2.087, "O#6": 2.087}, "principal_axes": [{"axis": "-0.20 -0.97 -0.16", "force_constant_eV/Å²": 10.8, "own_wavenumber_cm⁻¹": 1711, "quartiles_cm⁻¹": [1740, 1740, 1740]}, {"axis": "0.38 -0.23 0.90", "force_constant_eV/Å²": 10.8, "own_wavenumber_cm⁻¹": 1710, "quartiles_cm⁻¹": [1740, 1740, 1740]}, {"axis": "0.90 -0.12 -0.41", "force_constant_eV/Å²": 10.8, "own_wavenumber_cm⁻¹": 1709, "quartiles_cm⁻¹": [1740, 1740, 1740]}], "harmonic_zero_point_energy_saved_by_D_meV": 92}], "bonds_by_method_Å": {"mean from H#1 to Mg#3, Mg#2, Mg#4 and Mg#5": {"r²SCAN": 1.765, "HSE06": 1.767, "PBEsol": 1.77, "RPBE": 1.764}}, "host_crystal": {"primitive_cell_Å": ["2.1019 -2.1019 0.0000", "-2.1019 0.0000 -2.1019", "2.1019 2.1019 0.0000"], "supercell_matrices": {"78 sites": [[-1, 3, 1], [1, 3, 4], [4, 3, 2]]}}, "run_times": ["r²SCAN relaxation, force constants and local modes, in VASP, in the small cell (79 atoms): 826 s on 16 vCPUs (AMD EPYC).", "HSE06 relaxation and displacements, in VASP, in the small cell (79 atoms): 353 s on 32 vCPUs (AMD EPYC).", "PBEsol relaxation and displacements, in VASP, in the small cell (79 atoms): 112 s on 16 vCPUs (AMD EPYC).", "RPBE relaxation and displacements, in VASP, in the small cell (79 atoms): 126 s on 16 vCPUs (AMD EPYC).", "r²SCAN single point at another spin, in VASP, in the small cell (79 atoms): 107 s on 16 vCPUs (AMD EPYC)."]}